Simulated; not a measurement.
{"formula": "AgMn3Cr8S16", "space_group": "R3m", "property": "band gap", "method": {"name": "HSE06, without phonons or spin–orbit coupling", "program": "dft", "known_error": "In our tests HSE06 and r²SCAN disagreed on which magnets are half-metals, as on Co₂MnSi and Co₂FeSi, and we have no test of one spin's gap against measurement."}, "notes": ["HSE06 exaggerates a metal's splitting of the spins, and can make a half-metal of one that really has no such gap, or no moments.", "The calculation keeps the crystal's symmetry, so it could miss a gap that needs orbitals or charges to order, or atoms to pair.", "The remaining notes are on the crystal's structure and ground state.", "Without a U, r²SCAN can turn an insulating sulfide or selenide with moments into a metal, as r²SCAN did GaV₄S₈ in our tests, though most such metals had no gap in HSE06 either.", "r²SCAN can give a metal moments that are too large, or that the real one lacks, and can choose the wrong order."], "caution": "The crystal's structure or ground state is in some doubt; see the notes after the results.", "values": {"band_gap_eV": 0.0, "gap_of_one_spin_eV": 2.67}, "structure": {"cell": {"a": 7.162, "c": 35.079}, "sites": [["Ag", "3a", 0, 0, 0.0001], ["Mn", "3a", 0, 0, 0.1252], ["Mn", "3a", 0, 0, 0.5006], ["Mn", "3a", 0, 0, 0.6257], ["Cr", "3a", 0, 0, 0.3141], ["Cr", "3a", 0, 0, 0.8126], ["Cr", "9b", 0.1651, 0.8349, 0.3961], ["Cr", "9b", 0.1661, 0.8339, 0.8961], ["S", "3a", 0, 0, 0.1931], ["S", "3a", 0, 0, 0.4332], ["S", "3a", 0, 0, 0.6935], ["S", "3a", 0, 0, 0.9302], ["S", "9b", 0.1522, 0.8478, 0.2695], ["S", "9b", 0.1524, 0.8476, 0.7695], ["S", "9b", 0.181, 0.819, 0.5227], ["S", "9b", 0.1853, 0.8147, 0.0241]], "relaxed_in": "r²SCAN", "starting_structure": "a guess, made by putting other elements into another crystal's structure, and relaxing or resizing it with learned potentials"}, "ground_state": {"method": "r²SCAN", "program": "dft", "energy_above_hull_meV_per_atom": 0, "band_gap_eV": 0.0, "magnetic_order": "ferromagnetic"}, "notes_on_the_results": {"notes": ["It is a half-metal in HSE06: the minority spin has a gap of 2.67 eV, with the Fermi level about 0.4 eV above the gap's lower edge.", "In r²SCAN it is a half-metal too.", "The remaining notes are on the crystal's structure and ground state.", "The Mn ions lie on a symmetry axis and, by a rough count from the net moment, may have their d level partly filled, and no run started from a Jahn–Teller distortion that alternates from ion to ion. So r²SCAN could have missed a gap that needs such a distortion, or an order of the orbitals or charges.", "The ground state's Fermi level lies about 0.2 eV below a gap of about 1.1 eV, with 1 hole between them for every 28 atoms."]}, "run_times": {"this_property": ["HSE06 single point with band energies, 2 runs (28 atoms, 32 k-points, bands at 3 k-points, spin-polarised): 7.0 to 7.6 min each on 32 vCPUs (AMD EPYC).", "PBEsol+U single point, 6 runs (28 atoms, 4 k-points, spin-polarised): 12 to 25 s each on 4 vCPUs (AMD EPYC), summing to 2.0 min.", "PBEsol+U search for the lowest filling of the orbitals (28 atoms, 4 k-points, spin-polarised, light settings): 16 s on 4 vCPUs (AMD EPYC).", "Together these used 7.9 vCPU-hours."]}}